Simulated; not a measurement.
{"material": "Fm-3m LaMg₃(100) on P4/nmm LaOF(100)", "family": "metals on semiconductors and insulators", "design": {"substrate": "LaOF", "film": "LaMg3", "fit": 1}, "method": "One abrupt interface between two stoichiometric slabs in vacuum, at 0 K, with the film strained to the substrate. Indices are on the axes of each space group's standard setting. Each crystal was relaxed beforehand in r²SCAN+rVV10 in VASP. The learned potential PET-MAD ranked its faces and endings, and with D3 chose the arrangement, and but for magnetic metals and some other magnets set the film's thinning and inner displacements and each slab's far face, which DFT holds as they are. r²SCAN+rVV10 in our DFT code (PAW, 480 eV, dipole correction) relaxed up to 6 Å on each side of the interface, and the same atoms of each slab alone, for up to three pairs of endings. The values are those of the pair with the highest work of separation less the cost of its two cuts, which is the potential's less what the bare slabs gain in DFT. Band edges are those of the unstrained bulk crystals in HSE06, plus any spin–orbit shift from r²SCAN in VASP, lined up by the atoms' potentials in each slab's middle, and followed to the interface along any field there.", "check_against_measurements": {"summary": "The barriers were compared with published measurements on 249 pairs, whatever face was measured and with a pair's two barriers related by its measured gap, and were 0.45 eV off for electrons and 0.53 for holes (root mean square), with the largest misses on wide gaps. Their differences between two substrates under one metal beat predicting none, though for electrons only narrowly without the gaps of over 5 eV, but those between two metals on one substrate didn't: they were 0.44 eV off against 0.38, though 70% of those measured at 0.2 eV or more had the right sign. The works were compared with those of 62 pairs, mostly from liquid drops on ceramics or glass and then raised by 28% (the median by which the solid metals' calculated surface energies exceed their liquids' measured surface tensions), and were 0.76 J/m² too high on average, most of all on nitrides, SiC and diamond, and their differences were worse than predicting none (1.04 against 0.54 J/m²). The dipole is unchecked. Where two metals' barriers were calculated to differ by 0.65 eV or more, the measured difference was typically a third of that, so a ranking of metals is the calculation's, and may not hold in real contacts. The 25 electron barriers that were calculated at 0.6 eV or less, with 1.5 eV or more for holes, were 0.5 eV too low on average. About a fifth of the library was added after this comparison: most of its magnets, ordered alloys and semimetals, every crystal of over 24 atoms, and those with Pr, Nd or a noble gas. Eleven electron barriers with those metals, seven of them Cr's, were then 0.77 eV off, or 0.43 without Cr on BN, which was 2.2 eV too low. Three more were stopped unfinished.", "properties": {"electron barrier": {"bar": "missed, with an error in a change of substrate of 0.63 eV, against a bar of 0.40 and 1.31 for predicting no change", "least_change_taken_as_resolved": "0.65 eV"}, "hole barrier": {"bar": "missed, with an error in a change of substrate of 0.80 eV, against a bar of 0.40 and 1.71 for predicting no change", "least_change_taken_as_resolved": "0.8 eV"}}, "failed": {"a barrier's change between two metals on one substrate": "an error of 0.44 eV, against a bar of 0.40 and 0.38 for predicting no change", "work of separation": "an error in a change of 1.04 J/m², against a bar of 0.45 and 0.54 for predicting no change"}}, "known_limit": "Against measurements of liquid metals on crystals with a gap, this method's works of separation did worse than predicting no change. They are those of ideal, clean faces, and can be many times the measured ones, above all on diamond, SiC and nitrides.", "warnings": ["Nothing tests how far the two crystals would react in time, or whether this interface could be grown. Other faces, endings or oxygen contents can give very different values."], "caution": "Some of these results are doubtful; see the notes after them.", "substrate": {"formula": "LaOF", "space_group": "P4/nmm", "lattice_lengths_A": [4.059, 4.059, 5.797], "face": "(100)", "cells_in_the_ending": 1, "outer_planes_before_relaxing": "LaOF, LaOF at 2.0 Å", "on_the_relaxed_bare_face": "each element's outermost atom lies at a depth of 0.0 Å for O, 0.1 Å for F and 0.1 Å for La", "hse06_gap_eV": 6.39, "r2scan_rvv10_gap_without_spin_orbit_coupling_eV": 5.02, "spin_orbit_coupling_included": true, "bare_ionisation_energy_eV": 5.82, "bare_electron_affinity_eV": -0.57}, "film": {"formula": "LaMg3", "space_group": "Fm-3m", "lattice_lengths_A": [7.47, 7.47, 7.47], "face": "(100)", "cells_in_the_ending": 1, "outer_planes_before_relaxing": "Mg₂, LaMg at 1.9 Å", "on_the_relaxed_bare_face": "each element's outermost atom lies at a depth of 0.0 Å for Mg and 2.1 Å for La", "note": "The lattice lengths are the unstrained crystal's, and the bare levels the strained film's.", "bare_work_function_eV": 3.41}, "fit": "5 cells of LaMg₃(100) on 6 of LaOF(100), with [031] along [001], in 141.2 Å² and 242 atoms; the film is strained by +3.1% and −1.8% in the plane and −0.4% along its normal", "values": {"electron_barrier_eV": 1.78, "hole_barrier_eV": 4.61, "work_of_separation_J_per_m2": 0.86, "shortest_distance_across_A": 1.99, "interface_dipole_eV": 2.2}, "standard_errors": {}, "definitions": {"electron_barrier_eV": "The substrate's conduction edge less the Fermi level.", "hole_barrier_eV": "The Fermi level less the substrate's valence edge.", "work_of_separation_J_per_m2": "The energy to part the interface into two relaxed slabs, with the film still strained.", "shortest_distance_across_A": "The shortest distance between an atom of the substrate and one of the film.", "interface_dipole_eV": "How far joining raises the film's levels against the substrate's, from where a common vacuum level puts them."}, "search": ["the learned potential PET-MAD, with D3's dispersion, relaxed 32 placings of 2 pairs of endings, and has a work of separation of 0.95 J/m² for this one", "LaOF ends, before relaxing and in one cell of its face, in LaOF, LaOF at 2.0 Å", "LaMg₃ ends, before relaxing and in one cell of its face, in Mg₂, LaMg at 1.9 Å"], "other_endings": ["in the same DFT with LaMg₃ ending in LaMg, Mg₂ at 1.9 Å, which ranks 0.03 J/m² behind: electron barrier 1.70 eV, hole barrier 4.69 eV, dipole +2.05 eV and work of separation 0.82 J/m², with a bare work function of 3.18 eV for LaMg₃ and Mg–O nearest across (its joined cell's furthest atom, of La, moved 1.70 Å; less sure, for a rearranged joined cell)"], "bonding": "shortest distance across 1.99 Å (Mg–O, the film's atom first); contacts within 1.17 times their covalent radii and 0.7 Å of both atoms' shortest: Mg–O 4.3 per nm² at 1.99–2.06 Å, Mg–F 2.1 per nm² at 2.07–2.18 Å, Mg–La 3.5 per nm² at 3.26–3.78 Å", "structure": {"cell_A": [[0.0, 11.594, 0.0], [-12.176, 0.0, 0.0], [0.0, 0.0, 44.8]], "symbols": "La O F La O F La O F La O F La O F La O F La O F La O F La O F La O F La O F La O F La O F La O F La O F La O F La O F La O F La O F La O F La O F La O F La O F La O F La O F La O F La O F La O F La O F La O F La O F La O F La O F La O F La O F La O F La O F La O F La O F La O F La O F La O F La O F La O F La O F La O F La O F La O F La O F La O F La O F La O F La O F La O F La Mg Mg Mg La Mg Mg Mg La Mg Mg Mg La Mg Mg Mg La Mg Mg Mg La Mg Mg Mg La Mg Mg Mg La Mg Mg Mg La Mg Mg Mg La Mg Mg Mg La Mg Mg Mg La Mg Mg Mg La Mg Mg Mg La Mg Mg Mg La Mg Mg Mg La Mg Mg Mg La Mg Mg Mg La Mg Mg Mg La Mg Mg Mg La Mg Mg Mg", "substrate_atoms": 162, "positions_from_the_learned_potential_A": [[-6.09, 1.3, 6.61], [-8.11, 0.12, 6.52], [-8.11, 2.89, 6.59], [-8.12, 4.57, 8.45], [-6.09, 0.05, 8.52], [-6.09, 2.91, 8.54], [-6.09, 1.25, 10.6], [-8.12, 11.59, 10.57], [-8.12, 2.9, 10.57], [-8.12, 4.54, 12.61], [-6.09, 0.0, 12.61], [-6.09, 2.9, 12.61], [-6.09, 1.25, 14.64], [-8.12, 0.0, 14.64], [-8.12, 2.9, 14.64], [-8.12, 4.54, 16.67], [-6.09, 0.0, 16.67], [-6.09, 2.9, 16.67], [-6.1, 1.26, 18.67], [-8.13, 0.02, 18.73], [-8.12, 2.92, 18.8], [-8.07, 4.59, 20.82], [-6.1, 0.03, 20.8], [-6.13, 2.89, 20.88], [-6.14, 1.21, 22.78], [-8.22, 11.58, 22.81], [-8.13, 2.78, 23.09], [-6.09, 7.09, 6.61], [-8.11, 5.92, 6.52], [-8.11, 8.69, 6.59], [-8.12, 10.37, 8.45], [-6.09, 5.85, 8.52], [-6.09, 8.71, 8.54], [-6.09, 7.05, 10.6], [-8.12, 5.79, 10.57], [-8.12, 8.7, 10.57], [-8.12, 10.34, 12.61], [-6.09, 5.8, 12.61], [-6.09, 8.7, 12.61], [-6.09, 7.05, 14.64], [-8.12, 5.8, 14.64], [-8.12, 8.7, 14.64], [-8.12, 10.34, 16.67], [-6.09, 5.8, 16.67], [-6.09, 8.7, 16.67], [-6.09, 7.05, 18.66], [-8.1, 5.78, 18.77], [-8.11, 8.7, 18.71], [-8.15, 10.36, 20.71], [-6.06, 5.83, 20.78], [-6.15, 8.71, 20.77], [-5.94, 7.15, 22.71], [-8.02, 6.01, 22.95], [-8.26, 8.82, 22.83], [-2.03, 1.3, 6.61], [-4.05, 0.12, 6.52], [-4.05, 2.89, 6.59], [-4.06, 4.57, 8.45], [-2.03, 0.05, 8.52], [-2.03, 2.91, 8.54], [-2.03, 1.25, 10.6], [-4.06, 11.59, 10.57], [-4.06, 2.9, 10.57], [-4.06, 4.54, 12.61], [-2.03, 0.0, 12.61], [-2.03, 2.9, 12.61], [-2.03, 1.25, 14.64], [-4.06, 0.0, 14.64], [-4.06, 2.9, 14.64], [-4.06, 4.54, 16.67], [-2.03, 0.0, 16.67], [-2.03, 2.9, 16.67], [-2.04, 1.26, 18.64], [-4.07, 0.02, 18.72], [-4.08, 2.91, 18.76], [-4.06, 4.56, 20.73], [-2.05, 0.06, 20.75], [-2.03, 2.93, 20.76], [-2.05, 1.36, 22.66], [-4.03, 0.11, 22.86], [-4.14, 2.96, 22.85], [-2.03, 7.09, 6.61], [-4.05, 5.92, 6.52], [-4.05, 8.69, 6.59], [-4.06, 10.37, 8.45], [-2.03, 5.85, 8.52], [-2.03, 8.71, 8.54], [-2.03, 7.05, 10.6], [-4.06, 5.79, 10.57], [-4.06, 8.7, 10.57], [-4.06, 10.34, 12.61], [-2.03, 5.8, 12.61], [-2.03, 8.7, 12.61], [-2.03, 7.05, 14.64], [-4.06, 5.8, 14.64], [-4.06, 8.7, 14.64], [-4.06, 10.34, 16.67], [-2.03, 5.8, 16.67], [-2.03, 8.7, 16.67], [-2.03, 7.06, 18.65], [-4.05, 5.8, 18.73], [-4.08, 8.71, 18.74], [-4.06, 10.37, 20.74], [-2.01, 5.81, 20.76], [-2.01, 8.7, 20.67], [-1.97, 7.06, 22.69], [-4.02, 5.77, 22.86], [-3.96, 8.57, 22.46], [-10.15, 1.3, 6.61], [-12.17, 0.12, 6.52], [-12.17, 2.89, 6.59], [-0.0, 4.57, 8.45], [-10.15, 0.05, 8.52], [-10.15, 2.91, 8.54], [-10.15, 1.25, 10.6], [-0.0, 11.59, 10.57], [-12.18, 2.9, 10.57], [0.0, 4.54, 12.61], [-10.15, 0.0, 12.61], [-10.15, 2.9, 12.61], [-10.15, 1.25, 14.64], [0.0, 0.0, 14.64], [0.0, 2.9, 14.64], [0.0, 4.54, 16.67], [-10.15, 0.0, 16.67], [-10.15, 2.9, 16.67], [-10.15, 1.27, 18.66], [-0.01, 0.02, 18.71], [-12.16, 2.91, 18.76], [-12.15, 4.56, 20.72], [-10.19, 0.03, 20.76], [-10.1, 2.9, 20.87], [-10.22, 1.23, 22.73], [-0.08, 0.03, 22.84], [-12.17, 2.94, 22.82], [-10.15, 7.09, 6.61], [-12.17, 5.92, 6.52], [-12.17, 8.69, 6.59], [-0.0, 10.37, 8.45], [-10.15, 5.85, 8.52], [-10.15, 8.71, 8.54], [-10.15, 7.05, 10.6], [-0.0, 5.79, 10.57], [-12.18, 8.7, 10.57], [0.0, 10.34, 12.61], [-10.15, 5.8, 12.61], [-10.15, 8.7, 12.61], [-10.15, 7.05, 14.64], [0.0, 5.8, 14.64], [0.0, 8.7, 14.64], [0.0, 10.34, 16.67], [-10.15, 5.8, 16.67], [-10.15, 8.7, 16.67], [-10.13, 7.05, 18.65], [-12.16, 5.81, 18.73], [-12.15, 8.7, 18.72], [-0.03, 10.35, 20.71], [-10.11, 5.81, 20.79], [-10.1, 8.69, 20.7], [-10.14, 7.1, 22.67], [-12.16, 5.74, 22.84], [-12.16, 8.56, 22.46], [-3.63, 10.41, 38.28], [-12.15, 9.25, 38.02], [-2.41, 8.1, 36.34], [-1.2, 11.57, 36.4], [-12.16, 9.25, 34.51], [-3.63, 10.41, 34.56], [-1.19, 11.57, 32.68], [-2.41, 8.09, 32.75], [-3.63, 10.41, 30.85], [-12.15, 9.25, 30.86], [-2.49, 8.01, 28.98], [-1.29, 0.22, 29.14], [-12.15, 9.5, 27.52], [-3.63, 10.44, 27.53], [-0.28, 10.71, 24.58], [-2.45, 8.41, 25.74], [-10.94, 1.14, 38.28], [-7.28, 11.57, 38.02], [-9.72, 10.41, 36.34], [-8.5, 2.29, 36.4], [-7.28, 11.57, 34.51], [-10.94, 1.13, 34.56], [-8.5, 2.29, 32.68], [-9.72, 10.41, 32.75], [-10.93, 1.13, 30.85], [-7.28, 11.57, 30.86], [-9.47, 10.54, 28.98], [-8.47, 2.26, 29.01], [-7.02, 0.11, 27.09], [-10.77, 1.1, 26.86], [-8.32, 2.75, 25.17], [-8.34, 10.24, 24.29], [-1.2, 5.77, 38.28], [-9.71, 4.61, 38.02], [-12.15, 3.46, 36.34], [-10.94, 6.93, 36.4], [-9.72, 4.61, 34.51], [-1.2, 5.77, 34.56], [-10.94, 6.93, 32.68], [-12.15, 3.45, 32.75], [-1.19, 5.77, 30.85], [-9.72, 4.61, 30.86], [-0.18, 3.32, 28.98], [-10.95, 6.97, 29.07], [-9.95, 4.56, 27.27], [-1.29, 5.71, 27.14], [-11.16, 7.13, 25.76], [-12.1, 4.41, 24.38], [-8.5, 8.09, 38.28], [-4.84, 6.93, 38.02], [-7.28, 5.78, 36.34], [-6.07, 9.25, 36.4], [-4.85, 6.93, 34.51], [-8.5, 8.09, 34.56], [-6.07, 9.25, 32.68], [-7.28, 5.77, 32.75], [-8.5, 8.09, 30.85], [-4.85, 6.93, 30.86], [-7.38, 5.72, 28.98], [-6.07, 9.17, 28.97], [-4.87, 6.6, 27.16], [-8.51, 8.14, 27.17], [-5.91, 9.11, 25.65], [-7.92, 5.82, 24.99], [-6.07, 3.45, 38.28], [-2.41, 2.29, 38.02], [-4.85, 1.14, 36.34], [-3.63, 4.61, 36.4], [-2.41, 2.3, 34.51], [-6.07, 3.45, 34.56], [-3.63, 4.61, 32.68], [-4.85, 1.14, 32.75], [-6.06, 3.45, 30.85], [-2.41, 2.29, 30.86], [-4.67, 1.26, 29.02], [-3.52, 4.41, 29.02], [-2.34, 2.21, 26.76], [-6.0, 3.42, 27.08], [-4.01, 4.44, 24.38], [-3.92, 11.16, 24.76]], "relaxed_positions_A": [[-6.09, 1.3, 6.61], [-8.11, 0.12, 6.52], [-8.11, 2.89, 6.59], [-8.12, 4.57, 8.45], [-6.09, 0.05, 8.52], [-6.09, 2.91, 8.54], [-6.09, 1.25, 10.6], [-8.12, 11.59, 10.57], [-8.12, 2.9, 10.57], [-8.12, 4.54, 12.61], [-6.09, 0.0, 12.61], [-6.09, 2.9, 12.61], [-6.09, 1.25, 14.64], [-8.12, 0.0, 14.64], [-8.12, 2.9, 14.64], [-8.12, 4.54, 16.67], [-6.09, 0.0, 16.67], [-6.09, 2.9, 16.67], [-6.09, 1.26, 18.71], [-8.12, 0.01, 18.71], [-8.12, 2.91, 18.73], [-8.07, 4.55, 20.81], [-6.1, 0.03, 20.79], [-6.05, 2.9, 20.71], [-6.17, 1.24, 22.78], [-8.23, 11.54, 22.75], [-8.13, 2.72, 22.47], [-6.09, 7.09, 6.61], [-8.11, 5.92, 6.52], [-8.11, 8.69, 6.59], [-8.12, 10.37, 8.45], [-6.09, 5.85, 8.52], [-6.09, 8.71, 8.54], [-6.09, 7.05, 10.6], [-8.12, 5.79, 10.57], [-8.12, 8.7, 10.57], [-8.12, 10.34, 12.61], [-6.09, 5.8, 12.61], [-6.09, 8.7, 12.61], [-6.09, 7.05, 14.64], [-8.12, 5.8, 14.64], [-8.12, 8.7, 14.64], [-8.12, 10.34, 16.67], [-6.09, 5.8, 16.67], [-6.09, 8.7, 16.67], [-6.09, 7.06, 18.69], [-8.11, 5.79, 18.72], [-8.11, 8.69, 18.65], [-8.14, 10.34, 20.72], [-6.06, 5.81, 20.75], [-6.18, 8.7, 20.73], [-5.94, 7.09, 22.71], [-8.01, 5.9, 22.88], [-8.27, 8.79, 22.81], [-2.03, 1.3, 6.61], [-4.05, 0.12, 6.52], [-4.05, 2.89, 6.59], [-4.06, 4.57, 8.45], [-2.03, 0.05, 8.52], [-2.03, 2.91, 8.54], [-2.03, 1.25, 10.6], [-4.06, 11.59, 10.57], [-4.06, 2.9, 10.57], [-4.06, 4.54, 12.61], [-2.03, 0.0, 12.61], [-2.03, 2.9, 12.61], [-2.03, 1.25, 14.64], [-4.06, 0.0, 14.64], [-4.06, 2.9, 14.64], [-4.06, 4.54, 16.67], [-2.03, 0.0, 16.67], [-2.03, 2.9, 16.67], [-2.04, 1.25, 18.67], [-4.07, 0.0, 18.71], [-4.05, 2.9, 18.69], [-4.05, 4.54, 20.73], [-2.05, 0.05, 20.74], [-2.02, 2.93, 20.71], [-2.05, 1.38, 22.66], [-4.04, 0.11, 22.84], [-4.15, 2.95, 22.74], [-2.03, 7.09, 6.61], [-4.05, 5.92, 6.52], [-4.05, 8.69, 6.59], [-4.06, 10.37, 8.45], [-2.03, 5.85, 8.52], [-2.03, 8.71, 8.54], [-2.03, 7.05, 10.6], [-4.06, 5.79, 10.57], [-4.06, 8.7, 10.57], [-4.06, 10.34, 12.61], [-2.03, 5.8, 12.61], [-2.03, 8.7, 12.61], [-2.03, 7.05, 14.64], [-4.06, 5.8, 14.64], [-4.06, 8.7, 14.64], [-4.06, 10.34, 16.67], [-2.03, 5.8, 16.67], [-2.03, 8.7, 16.67], [-2.02, 7.07, 18.69], [-4.05, 5.81, 18.7], [-4.09, 8.71, 18.7], [-4.06, 10.37, 20.79], [-2.01, 5.82, 20.74], [-2.02, 8.74, 20.6], [-1.98, 7.02, 22.71], [-4.02, 5.7, 22.81], [-3.97, 8.49, 22.33], [-10.15, 1.3, 6.61], [-12.17, 0.12, 6.52], [-12.17, 2.89, 6.59], [-0.0, 4.57, 8.45], [-10.15, 0.05, 8.52], [-10.15, 2.91, 8.54], [-10.15, 1.25, 10.6], [-0.0, 11.59, 10.57], [-12.18, 2.9, 10.57], [0.0, 4.54, 12.61], [-10.15, 0.0, 12.61], [-10.15, 2.9, 12.61], [-10.15, 1.25, 14.64], [0.0, 0.0, 14.64], [0.0, 2.9, 14.64], [0.0, 4.54, 16.67], [-10.15, 0.0, 16.67], [-10.15, 2.9, 16.67], [-10.16, 1.27, 18.69], [-0.01, 0.01, 18.69], [-12.19, 2.9, 18.69], [-12.15, 4.55, 20.73], [-10.2, 0.03, 20.74], [-10.2, 2.89, 20.73], [-10.18, 1.27, 22.72], [-0.07, 0.03, 22.83], [-12.15, 2.93, 22.77], [-10.15, 7.09, 6.61], [-12.17, 5.92, 6.52], [-12.17, 8.69, 6.59], [-0.0, 10.37, 8.45], [-10.15, 5.85, 8.52], [-10.15, 8.71, 8.54], [-10.15, 7.05, 10.6], [-0.0, 5.79, 10.57], [-12.18, 8.7, 10.57], [0.0, 10.34, 12.61], [-10.15, 5.8, 12.61], [-10.15, 8.7, 12.61], [-10.15, 7.05, 14.64], [0.0, 5.8, 14.64], [0.0, 8.7, 14.64], [0.0, 10.34, 16.67], [-10.15, 5.8, 16.67], [-10.15, 8.7, 16.67], [-10.13, 7.05, 18.68], [-12.16, 5.8, 18.71], [-12.15, 8.7, 18.68], [-0.03, 10.34, 20.74], [-10.11, 5.8, 20.77], [-10.07, 8.69, 20.66], [-10.12, 7.05, 22.69], [-12.16, 5.7, 22.83], [-12.15, 8.45, 22.3], [-3.64, 10.35, 38.33], [-12.15, 9.19, 38.07], [-2.41, 8.04, 36.39], [-1.2, 11.51, 36.45], [-12.16, 9.19, 34.56], [-3.63, 10.35, 34.61], [-1.2, 11.51, 32.73], [-2.42, 8.03, 32.79], [-3.63, 10.35, 30.9], [-12.16, 9.19, 30.9], [-2.45, 7.97, 29.0], [-1.26, 0.1, 29.16], [-12.09, 9.42, 27.46], [-3.66, 10.38, 27.56], [-0.27, 10.77, 24.61], [-2.49, 8.39, 25.74], [-10.94, 1.08, 38.33], [-7.28, 11.51, 38.07], [-9.72, 10.36, 36.39], [-8.51, 2.23, 36.45], [-7.29, 11.51, 34.56], [-10.94, 1.08, 34.61], [-8.5, 2.23, 32.73], [-9.72, 10.35, 32.79], [-10.94, 1.08, 30.9], [-7.29, 11.51, 30.9], [-9.52, 10.43, 29.05], [-8.49, 2.24, 28.98], [-7.05, -0.07, 27.15], [-10.95, 1.09, 27.06], [-8.45, 2.4, 25.57], [-8.26, 10.25, 24.27], [-1.2, 5.72, 38.33], [-9.72, 4.55, 38.07], [-12.16, 3.4, 36.39], [-10.94, 6.87, 36.45], [-9.72, 4.56, 34.56], [-1.2, 5.71, 34.61], [-10.94, 6.87, 32.73], [-12.16, 3.4, 32.79], [-1.2, 5.71, 30.9], [-9.72, 4.55, 30.9], [-0.14, 3.31, 29.04], [-10.96, 6.93, 29.1], [-9.99, 4.59, 27.25], [-1.36, 5.64, 27.14], [-11.3, 7.02, 25.73], [-12.16, 4.33, 24.37], [-8.51, 8.03, 38.33], [-4.85, 6.87, 38.07], [-7.28, 5.72, 36.39], [-6.07, 9.19, 36.45], [-4.85, 6.87, 34.56], [-8.5, 8.03, 34.61], [-6.07, 9.19, 32.73], [-7.29, 5.71, 32.79], [-8.5, 8.03, 30.9], [-4.85, 6.87, 30.9], [-7.4, 5.65, 29.0], [-6.09, 9.09, 29.03], [-4.92, 6.61, 27.19], [-8.48, 8.02, 27.07], [-5.8, 9.08, 25.57], [-7.9, 5.43, 24.87], [-6.07, 3.4, 38.33], [-2.41, 2.24, 38.07], [-4.85, 1.08, 36.39], [-3.63, 4.55, 36.45], [-2.42, 2.24, 34.56], [-6.07, 3.39, 34.61], [-3.63, 4.55, 32.73], [-4.85, 1.08, 32.79], [-6.07, 3.4, 30.9], [-2.42, 2.24, 30.9], [-4.71, 1.19, 29.04], [-3.56, 4.4, 29.06], [-2.32, 2.18, 26.83], [-5.94, 3.34, 27.02], [-3.92, 4.39, 24.36], [-3.95, 11.25, 24.79]], "largest_force_eV_per_A": 0.014}, "notes_on_the_results": {"warnings": ["The joined cell has rearranged, moving an atom of Mg in LaMg₃ by 1.8 Å, and another search could end elsewhere."]}, "run_times": ["structure search with the learned potential PET-MAD and D3 (242 atoms): 433 s on 16 vCPUs (AMD EPYC).", "r²SCAN+rVV10 potentials and edges of a bulk crystal in our DFT code (6 atoms): 4 s on 16 vCPUs (AMD EPYC).", "HSE06 band edges of a bulk crystal in our DFT code (6 atoms): 8 s on 16 vCPUs (AMD EPYC).", "r²SCAN+rVV10 relaxation of a slab in our DFT code, 3 runs (242 atoms): 5,114 to 9,260 s each on 16 vCPUs (AMD EPYC, Intel Xeon).", "r²SCAN+rVV10 single point of a slab in our DFT code, 2 runs (162 to 242 atoms): 278 to 523 s each on 60 vCPUs (Intel Xeon).", "r²SCAN+rVV10 relaxation of a slab in our DFT code, 3 runs (80 to 162 atoms): 37 to 313 s each on 16 vCPUs (AMD EPYC, Intel Xeon).", "r²SCAN+rVV10 single point of a slab in our DFT code, 2 runs (80 atoms): 106 to 226 s each on 16 vCPUs (Intel Xeon).", "r²SCAN+rVV10 relaxation of a slab in our DFT code, 2 runs (242 atoms): 10,685 to 12,279 s each on 16 vCPUs (Intel Xeon).", "r²SCAN+rVV10 single point of a slab in our DFT code (242 atoms): 5,543 s on 60 vCPUs (Intel Xeon)."]}